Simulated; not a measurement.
{"property": "cleavage with guests", "host": "TiN", "host_structure": "rock-salt", "plane": "(1 0 0)", "guest": "Ir on Ti sites", "coverage": "2.79 per nm², which is 1 in 4 of the plane's own cells", "series": ["The cleavage of rock-salt TiN on (1 0 0), with guests on Ti sites, 1 in 4 cells", "The cleavage of rock-salt TiN on (1 0 0), with Ir on Ti sites"], "definition": "The guests lie in an ordered sheet at the cut. The work of separation is the energy to part the crystal at a cut, per unit area, and so is the sum of the two new faces' energies. The rigid one moves the two sides apart with no atom relaxed, and the traction is its slope with the opening. The relaxed work's change for each guest is the guest's energy on the new face less that in the crystal, which is the segregation energy in Rice and Wang's theory of embrittlement. A negative one weakens the crystal. The number of guests is fixed, as in a fast fracture, and every cell is neutral. The relaxed work takes them from their lowest form in the crystal to their lowest on a face, and the rigid one parts the crystal as it has relaxed around them. The rigid values are those of one cut. The cut one layer further along, or one that leaves the guests on the other half, can be weaker. Other defects of the same atoms in the crystal, such as an interstitial guest beside a vacancy, weren't searched, and may be lower. The z axis is the plane's normal, so a slab's upper face is (1 0 0).", "method": "r²SCAN in VASP 6.6.1 (a patched build), on 48 sites that are 12.7 Å thick, in a cell of 5.98 × 5.98 Å, with about 12.5 Å of vacuum once they're apart. The learned potential PET-MAD ranked the plane's cuts, of which r²SCAN's lowest was taken, and searched the clean faces for a reconstruction in this cell. It then relaxed the guest from the faces' outermost Ti sites, and from each sort of Ti site in the crystal, in 22 relaxations. r²SCAN relaxed the lowest forms, and every value and structure here is DFT's. In the crystal the plane's lattice and the cell's lean were held, and its height relaxed on the coarser mesh, so the traction at no opening isn't quite zero. Moments were tried with the guest in the crystal and on a face. In the guest's relaxations, the host's own atoms were given moments only on a face whose clean form has some. Proposed forms in which a layer peels off were left out, since in a metastable crystal they begin another phase. So were clean faces on which the search's heat or hard shakes had put an atom on another element's site, or sunk one metal below another, which takes diffusion. The slab's middle, with 16 of its atoms, was held as in the crystal. The rest was relaxed on 16 k-points, and the energy is on 49 k-points, with Methfessel–Paxton smearing of 0.2 eV and, where its faces differ, a dipole correction. A relaxation had that only if the slab has a gap and its two vacuum levels differ by over 1 eV. The closed cell has the same points in the plane, and its cut was opened by lengthening its third vector, with fewer points along that as it opens, which can move the curve's tail by up to 3% of the work. All values are from plane waves to 600 eV and the PAW datasets Ti_sv_GW, N_GW_new and Ir_sv_GW. Stresses were corrected for the basis's Pulay stress. Moments, parallel on each face, were tried on any d elements among the atoms that lose bonds, and then also on any C or N that loses about three or more. A magnetic state is given if it's over 4 meV lower, so where moments are just setting in, a traction can be too high by a few per cent of the peak. PBEsol, RPBE and r²SCAN+rVV10 repeated the key energies, and the traction at r²SCAN's peak, as single points on its structures, strained to their own lattices, but for r²SCAN+rVV10, which is on r²SCAN's. The other functionals had the starting moments of r²SCAN's magnetic states, and tried no others. Bader's charges are from critic2. Neighbours are listed out to 2.58 Å, or to 1.22 times the nearest one's distance if that is more, and gaps are those on the k-mesh. There is no spin–orbit coupling, zero-point motion or temperature.", "known_errors": "Values of this sort haven't been checked against measurements. In a few tests, a finer k-mesh, a thicker slab or single points in a second code, our DFT code, moved a guest's change in the relaxed work by about 0.01 eV, or under 1% of its cell's work. A harder search of 9 random cases moved none by over 0.01 eV. Those forms are included, but a face, or a guest on a site, may have a lower one too. The changes in the rigid work and the traction depend far more on the guest's form, and on how it lies to the cut: with N in AlN, two equally low forms give the first as 0.0 and −1.0 eV. ", "doubts": ["Some of these results are doubtful; see the notes after them."], "change_in_the_relaxed_work_eV_per_guest": {"r2SCAN": -1.28, "PBEsol": -1.15, "RPBE": -1.22, "r2SCAN+rVV10": -1.23}, "agreement_on_that_change": "The methods agree on the sign. They span 0.13 eV, or 11% of their mean size.", "change_in_the_relaxed_work_percent": {"r2SCAN": -19.4, "PBEsol": -17.5, "RPBE": -26.2, "r2SCAN+rVV10": -15.4}, "change_in_the_rigid_work_eV_per_guest": {"r2SCAN": -1.33, "PBEsol": -1.35, "RPBE": -1.34, "r2SCAN+rVV10": -1.29}, "change_in_the_peak_traction_percent": {"r2SCAN": -9.4, "PBEsol": -10.0, "RPBE": -12.5, "r2SCAN+rVV10": -8.7}, "agreement_on_the_traction's_change": "The methods agree on the sign. They span 3.8 percentage points, or 37% of their mean size.", "relaxed_work_of_separation_J_per_m2": {"with_guests": {"r2SCAN": 2.38, "PBEsol": 2.46, "RPBE": 1.508, "r2SCAN+rVV10": 3.03}, "clean": {"r2SCAN": 2.96, "PBEsol": 2.98, "RPBE": 2.04, "r2SCAN+rVV10": 3.58}}, "peak_traction_GPa": {"with_guests": {"r2SCAN": 29.0, "PBEsol": 30.2, "RPBE": 23.6, "r2SCAN+rVV10": 31.0}, "clean": {"r2SCAN": 32.0, "PBEsol": 33.5, "RPBE": 26.9, "r2SCAN+rVV10": 34.0}}, "cut": {"bonds_broken_in_the_cell": "8 Ti–N of 2.12 Å", "outermost_atoms": "4 Ti + 4 N on both faces", "gap_between_its_atomic_planes_ang": 2.12}, "perfect_crystal_r2SCAN": {"space_group": "Fm-3m (225)", "conventional_cell_to_which_the_indices_refer": {"a_ang": 4.231}, "atoms": [{"element": "Ti", "neighbours_ang": "6 N at 2.116", "bader_charge_e": 1.83}, {"element": "N", "neighbours_ang": "6 Ti at 2.116", "bader_charge_e": -1.83}]}, "guest_in_the_crystal_r2SCAN": {"distance_from_the_cut's_middle_ang": 1.07, "neighbours_ang": "6 N at 2.133", "bader_charge_e": 1.0, "expansion_along_the_normal_on_the_coarser_mesh_ang": 0.04, "that_on_the_finer_mesh_estimated_from_its_remaining_stress_ang": 0.02, "starts_on_the_coarser_mesh": [{"start": "one of the search's", "ended": "as the one given"}, {"start": "Ni's lowest form", "energy_eV": 0.43, "distance_from_the_cut's_middle_ang": 1.62, "neighbours_ang": "1 N at 1.917, 2 N at 2.262, 2 N at 2.304"}, {"start": "Pt's lowest form", "energy_eV": 0.43, "distance_from_the_cut's_middle_ang": 0.53, "neighbours_ang": "1 N at 1.917, 1 N at 2.253, 2 N at 2.284, 1 N at 2.316"}], "structure": {"cell_ang": [[5.984, 0.0, 0.0], [0.0, 5.984, 0.0], [0.0, 0.0, 12.735]], "atoms_ang": ["Ti 2.960 2.960 1.094", "N -1.496 1.496 1.051", "Ti 4.488 4.488 3.247", "N -0.004 2.996 3.193", "Ti 5.989 5.989 5.306", "N 1.496 4.488 5.306", "Ti 7.480 7.480 7.459", "N 2.996 5.980 7.419", "Ti 8.944 8.944 9.519", "N 4.488 7.480 9.561", "N 5.996 8.965 11.674", "Ti 2.960 6.016 1.094", "N -1.496 4.488 1.074", "Ti 4.488 7.480 3.162", "N -0.004 5.980 3.193", "Ti 5.989 8.972 5.306", "N 1.496 7.480 5.306", "Ti 7.480 10.472 7.450", "N 2.996 8.980 7.419", "Ti 8.944 12.000 9.519", "N 4.488 10.472 9.539", "Ti 10.472 13.464 11.674", "N 5.996 11.980 11.674", "Ti 6.016 2.960 1.094", "N 1.496 1.496 1.037", "Ti 7.480 4.488 3.162", "N 2.996 2.996 3.193", "Ti 8.972 5.989 5.306", "N 4.488 4.488 5.306", "Ti 10.472 7.480 7.450", "N 5.980 5.980 7.419", "Ti 12.000 8.944 9.519", "N 7.480 7.480 9.576", "Ti 13.464 10.472 11.674", "N 8.965 8.965 11.674", "Ti 6.016 6.016 1.094", "N 1.496 4.488 1.051", "Ti 7.480 7.480 3.154", "N 2.996 5.980 3.193", "Ti 8.972 8.972 5.306", "N 4.488 7.480 5.306", "Ti 10.472 10.472 7.365", "N 5.980 8.980 7.419", "Ti 12.000 12.000 9.519", "N 7.480 10.472 9.561", "Ti 13.464 13.464 11.674", "N 8.965 11.980 11.674", "Ir 10.472 10.472 11.674"]}}, "guest_on_a_face_r2SCAN": {"face": "upper", "height_over_the_host's_outermost_atom_ang": 0.02, "neighbours_ang": "4 N at 2.166, 1 N at 2.431", "bader_charge_e": 0.53, "work_function_eV": {"upper_face": 3.8, "lower_face": 2.77}, "starts_on_the_coarser_mesh": [{"start": "one of the search's", "ended": "as the one given"}], "structure": {"cell_ang": [[5.984, 0.0, 0.0], [0.0, 5.984, 0.0], [0.0, 0.0, 23.1]], "atoms_ang": ["Ti 2.992 2.991 6.367", "N -1.496 1.496 6.188", "Ti 4.488 4.488 8.420", "N 0.000 2.992 8.351", "Ti 5.984 5.984 10.481", "N 1.496 4.488 10.481", "Ti 7.480 7.480 12.597", "N 2.992 5.984 12.597", "Ti 9.025 9.024 14.743", "N 4.488 7.480 14.765", "N 6.020 8.941 16.924", "Ti 2.992 5.984 6.367", "N -1.496 4.488 6.220", "Ti 4.488 7.480 8.351", "N 0.000 5.984 8.351", "Ti 5.984 8.976 10.481", "N 1.496 7.480 10.481", "Ti 7.480 10.472 12.597", "N 2.992 8.976 12.597", "Ti 9.025 11.920 14.743", "N 4.488 10.472 14.516", "Ti 10.472 13.464 16.758", "N 6.020 12.003 16.924", "Ti 5.985 2.991 6.367", "N 1.496 1.496 6.220", "Ti 7.480 4.488 8.351", "N 2.993 2.992 8.351", "Ti 8.976 5.984 10.481", "N 4.488 4.488 10.481", "Ti 10.472 7.480 12.597", "N 5.984 5.984 12.597", "Ti 11.920 9.024 14.743", "N 7.480 7.480 14.777", "Ti 13.464 10.472 16.758", "N 8.941 8.941 16.924", "Ti 5.985 5.984 6.367", "N 1.496 4.488 6.188", "Ti 7.480 7.480 8.425", "N 2.993 5.984 8.351", "Ti 8.976 8.976 10.481", "N 4.488 7.480 10.481", "Ti 10.472 10.472 12.597", "N 5.984 8.976 12.597", "Ti 11.920 11.920 14.743", "N 7.480 10.472 14.765", "Ti 13.464 13.464 16.762", "N 8.941 12.003 16.924", "Ir 10.472 10.472 16.948"]}}, "clean_slab_r2SCAN": {"work_function_eV": 2.76, "largest_move_from_the_crystal's_sites_ang": 0.13}, "rigid_opening_with_guests_r2SCAN": {"columns": ["opening_ang", "energy_J_per_m2", "traction_GPa", "largest_moment_muB"], "rows": ["0 | 0.0 | 0.06 | –", "0.25 | 0.452 | 27.8 | –", "0.34 | 0.713 | 29.0 | –", "0.45 | 1.031 | 27.9 | –", "0.65 | 1.523 | 21.5 | 0.44", "0.9 | 1.982 | 14.8 | 0.43", "1.4 | 2.484 | 6.21 | –", "2.2 | 2.797 | 2.28 | –", "apart | 3.045 | – | 0.4"]}, "rigid_opening_clean_r2SCAN": {"columns": ["opening_ang", "energy_J_per_m2", "traction_GPa"], "rows": ["0 | 0.0 | -0.44", "0.25 | 0.461 | 29.4", "0.38 | 0.867 | 32.0", "0.45 | 1.091 | 31.7", "0.65 | 1.693 | 27.5", "0.9 | 2.293 | 19.7", "1.4 | 2.967 | 8.1", "2.2 | 3.341 | 2.48", "apart | 3.642 | –"]}, "notes_on_the_results": {"doubts": ["From either of two starts, a single point for PBEsol's value kept under half the moments of the state that it repeats, so it may be another magnetic state's.", "From either of two starts, a single point for RPBE's value kept under half the moments of the state that it repeats, so it may be another magnetic state's.", "With the guest, the forces on the slab's held middle reach 1.8 eV/Å, so a thicker slab may give a lower change."]}, "run_times": ["r²SCAN relaxation of the crystal, in VASP (2 atoms): 165 s on 16 vCPUs (AMD EPYC).", "a search of cuts and their faces on the learned potential PET-MAD (12 atoms): 107 s on 16 vCPUs (AMD EPYC).", "r²SCAN relaxation of a slab, in VASP (12 atoms): 545 s on 16 vCPUs (AMD EPYC).", "r²SCAN trial of moments, in VASP (12 atoms): 229 s on 16 vCPUs (AMD EPYC).", "r²SCAN relaxation of a slab, from a shake, in VASP (12 atoms): 554 s on 16 vCPUs (AMD EPYC).", "a search of faces in a wider cell on the learned potential PET-MAD (48 atoms): 321 s on 16 vCPUs (Intel Xeon).", "r²SCAN relaxation of a slab, in VASP, 2 runs (48 atoms): 872 to 2,292 s each on 32 vCPUs (AMD EPYC, Intel Xeon).", "r²SCAN trial of moments, in VASP, 3 runs (48 atoms): 2,576 to 2,925 s each on 32 vCPUs (AMD EPYC, Intel Xeon).", "r²SCAN relaxation of a slab, from a shake, in VASP (48 atoms): 5,704 s on 32 vCPUs (AMD EPYC).", "a search of a guest's sites on the learned potential PET-MAD (48 atoms): 91 s on 16 vCPUs (AMD EPYC).", "r²SCAN single point of the closed cell, in VASP, 3 runs (48 atoms): 550 to 1,083 s each on 32 vCPUs (AMD EPYC, Intel Xeon).", "r²SCAN single point of a slab, in VASP, 4 runs (48 atoms): 1,246 to 4,750 s each on 32 vCPUs (AMD EPYC, Intel Xeon).", "r²SCAN single point of a partly opened cut, in VASP, 14 runs (48 atoms): 1,001 to 7,684 s each on 32 vCPUs (AMD EPYC, Intel Xeon).", "PBEsol relaxation of the crystal, in VASP (2 atoms): 27 s on 16 vCPUs (AMD EPYC).", "PBEsol single point of the closed cell, in VASP, 2 runs (48 atoms): 704 to 794 s each on 32 vCPUs (AMD EPYC).", "PBEsol single point of a slab, in VASP, 5 runs (48 atoms): 696 to 3,024 s each on 32 vCPUs (AMD EPYC, Intel Xeon).", "PBEsol single point of a partly opened cut, in VASP, 2 runs (48 atoms): 617 to 1,062 s each on 32 vCPUs (AMD EPYC, Intel Xeon).", "RPBE relaxation of the crystal, in VASP (2 atoms): 20 s on 16 vCPUs (AMD EPYC).", "RPBE single point of the closed cell, in VASP, 2 runs (48 atoms): 833 to 901 s each on 32 vCPUs (AMD EPYC).", "RPBE single point of a slab, in VASP, 5 runs (48 atoms): 847 to 6,747 s each on 32 vCPUs (AMD EPYC, Intel Xeon).", "RPBE single point of a partly opened cut, in VASP, 2 runs (48 atoms): 990 to 1,137 s each on 32 vCPUs (AMD EPYC).", "r²SCAN+rVV10 single point of the closed cell, in VASP, 2 runs (48 atoms): 782 to 923 s each on 32 vCPUs (AMD EPYC).", "r²SCAN+rVV10 single point of a slab, in VASP, 4 runs (48 atoms): 1,050 to 4,084 s each on 32 vCPUs (AMD EPYC).", "r²SCAN+rVV10 single point of a partly opened cut, in VASP, 2 runs (48 atoms): 1,408 to 1,867 s each on 32 vCPUs (AMD EPYC).", "r²SCAN relaxation of the crystal with its guest, in VASP, 4 runs (48 atoms): 2,259 to 6,053 s each on 32 vCPUs (AMD EPYC, Intel Xeon)."]}